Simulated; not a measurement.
{"material": "P6₃/mmc Zr(0001) on R-3 NaBiO₃(0001)", "family": "metals on semiconductors and insulators", "design": {"substrate": "NaBiO3", "film": "Zr", "fit": 1}, "method": "One abrupt interface between two stoichiometric slabs in vacuum, at 0 K, with the film strained to the substrate. Indices are on the axes of each space group's standard setting. Each crystal was relaxed beforehand in r²SCAN+rVV10 in VASP. The learned potential PET-MAD ranked its faces and endings, and with D3 chose the arrangement, and but for magnetic metals and some other magnets set the film's thinning and inner displacements and each slab's far face, which DFT holds as they are. r²SCAN+rVV10 in our DFT code (PAW, 480 eV, dipole correction) relaxed up to 6 Å on each side of the interface, and the same atoms of each slab alone, for up to three pairs of endings. The values are those of the pair with the highest work of separation less the cost of its two cuts, which is the potential's less what the bare slabs gain in DFT. Band edges are those of the unstrained bulk crystals in HSE06, plus any spin–orbit shift from r²SCAN in VASP, lined up by the atoms' potentials in each slab's middle, and followed to the interface along any field there.", "check_against_measurements": {"summary": "The barriers were compared with published measurements on 249 pairs, whatever face was measured and with a pair's two barriers related by its measured gap, and were 0.45 eV off for electrons and 0.53 for holes (root mean square), with the largest misses on wide gaps. Their differences between two substrates under one metal beat predicting none, though for electrons only narrowly without the gaps of over 5 eV, but those between two metals on one substrate didn't: they were 0.44 eV off against 0.38, though 70% of those measured at 0.2 eV or more had the right sign. The works were compared with those of 62 pairs, mostly from liquid drops on ceramics or glass and then raised by 28% (the median by which the solid metals' calculated surface energies exceed their liquids' measured surface tensions), and were 0.76 J/m² too high on average, most of all on nitrides, SiC and diamond, and their differences were worse than predicting none (1.04 against 0.54 J/m²). The dipole is unchecked. Where two metals' barriers were calculated to differ by 0.65 eV or more, the measured difference was typically a third of that, so a ranking of metals is the calculation's, and may not hold in real contacts. The 25 electron barriers that were calculated at 0.6 eV or less, with 1.5 eV or more for holes, were 0.5 eV too low on average. About a fifth of the library was added after this comparison: most of its magnets, ordered alloys and semimetals, every crystal of over 24 atoms, and those with Pr, Nd or a noble gas. Eleven electron barriers with those metals, seven of them Cr's, were then 0.77 eV off, or 0.43 without Cr on BN, which was 2.2 eV too low. Three more were stopped unfinished.", "properties": {"electron barrier": {"bar": "missed, with an error in a change of substrate of 0.63 eV, against a bar of 0.40 and 1.31 for predicting no change", "least_change_taken_as_resolved": "0.65 eV"}, "hole barrier": {"bar": "missed, with an error in a change of substrate of 0.80 eV, against a bar of 0.40 and 1.71 for predicting no change", "least_change_taken_as_resolved": "0.8 eV"}}, "failed": {"a barrier's change between two metals on one substrate": "an error of 0.44 eV, against a bar of 0.40 and 0.38 for predicting no change", "work of separation": "an error in a change of 1.04 J/m², against a bar of 0.45 and 0.54 for predicting no change"}}, "known_limit": "Against measurements of liquid metals on crystals with a gap, this method's works of separation did worse than predicting no change. They are those of ideal, clean faces, and can be many times the measured ones, above all on diamond, SiC and nitrides. Our DFT code often warns that a k-mesh, which is shifted off Γ, lacks the crystal's symmetry. For 107 bulk crystals with that warning, the HSE06 gaps were within 0.1 eV of VASP's. Its effect on the slabs is untested.", "warnings": ["Nothing tests how far the two crystals would react in time, or whether this interface could be grown. Other faces, endings or oxygen contents can give very different values."], "caution": "Some of these results are doubtful; see the notes after them.", "substrate": {"formula": "NaBiO3", "space_group": "R-3", "lattice_lengths_A": [5.579, 5.579, 15.631], "face": "(0001)", "cells_in_the_ending": 1, "outer_planes_before_relaxing": "Na, O₃ at 1.0 Å, Bi at 2.0 Å, Bi at 2.4 Å", "on_the_relaxed_bare_face": "each element's outermost atom lies at a depth of 0.0 Å for Na, 0.7 Å for O and 1.8 Å for Bi", "hse06_gap_eV": 2.64, "r2scan_rvv10_gap_without_spin_orbit_coupling_eV": 1.68, "spin_orbit_coupling_included": true, "bare_ionisation_energy_eV": 6.86, "bare_electron_affinity_eV": 4.23}, "film": {"formula": "Zr", "space_group": "P6_3/mmc", "lattice_lengths_A": [3.236, 3.236, 5.14], "face": "(0001)", "cells_in_the_ending": 1, "outer_planes_before_relaxing": "Zr, Zr at 2.6 Å", "note": "The lattice lengths are the unstrained crystal's, and the bare levels the strained film's.", "bare_work_function_eV": 4.39}, "fit": "3 cells of Zr(0001) on 1 of NaBiO₃(0001), with [1-100] along [1-210], in 27.0 Å² and 55 atoms; the film is strained by −0.5% and −0.5% in the plane and +0.4% along its normal", "values": {"electron_barrier_eV": -0.79, "hole_barrier_eV": 3.42, "work_of_separation_J_per_m2": 7.77, "shortest_distance_across_A": 2.21, "interface_dipole_eV": 0.95}, "standard_errors": {"electron_barrier_eV": 0.79, "hole_barrier_eV": 0.79, "interface_dipole_eV": 0.79}, "definitions": {"electron_barrier_eV": "The substrate's conduction edge less the Fermi level.", "hole_barrier_eV": "The Fermi level less the substrate's valence edge.", "work_of_separation_J_per_m2": "The energy to part the interface into two relaxed slabs, with the film still strained.", "shortest_distance_across_A": "The shortest distance between an atom of the substrate and one of the film.", "interface_dipole_eV": "How far joining raises the film's levels against the substrate's, from where a common vacuum level puts them.", "standard_errors": "Rough allowances for tied endings, a field in a slab, charge in r²SCAN's bands or a semimetal's gap on the k-mesh. They aren't statistical, and leave out the method's own error."}, "search": ["the learned potential PET-MAD, with D3's dispersion, relaxed 32 placings, and has a work of separation of 8.09 J/m² for this one", "NaBiO₃ ends, before relaxing and in one cell of its face, in Na, O₃ at 1.0 Å, Bi at 2.0 Å, Bi at 2.4 Å", "Zr ends, before relaxing and in one cell of its face, in Zr, Zr at 2.6 Å"], "other_endings": [], "bonding": "shortest distance across 2.21 Å (Zr–O, the film's atom first); contacts within 1.17 times their covalent radii and 0.7 Å of both atoms' shortest: Zr–O 33.4 per nm² at 2.21–2.27 Å", "structure": {"cell_A": [[5.579, 0.0, 0.0], [-2.79, 4.832, 0.0], [0.0, 0.0, 44.8]], "symbols": "Na O O O Bi Bi O O O Na Na O O O Bi Bi O O O Na Na O O O Bi Bi O O O Na Na O O O Bi Bi O O O Na Zr Zr Zr Zr Zr Zr Zr Zr Zr Zr Zr Zr Zr Zr Zr", "substrate_atoms": 40, "positions_from_the_learned_potential_A": [[2.79, 4.83, 6.71], [3.81, 2.98, 7.44], [1.09, 1.81, 7.44], [3.47, 0.04, 7.44], [0.0, 3.22, 8.53], [2.79, 1.61, 8.7], [-1.0, 1.85, 9.81], [1.69, 3.04, 9.81], [-0.68, 4.78, 9.81], [2.79, 4.83, 10.83], [-0.0, 3.22, 11.7], [0.97, 1.36, 12.69], [3.92, 0.16, 12.69], [3.48, 3.31, 12.69], [2.79, 1.61, 13.7], [-0.0, 0.0, 14.05], [1.82, 0.25, 15.06], [4.45, 1.45, 15.06], [2.1, 3.13, 15.06], [0.0, 3.22, 16.05], [2.79, 1.61, 16.91], [0.97, 4.58, 17.9], [-1.66, 3.38, 17.9], [0.69, 1.7, 17.9], [-0.0, 0.0, 18.91], [0.0, 3.22, 19.26], [1.82, 3.47, 20.27], [-1.13, 4.67, 20.27], [-0.69, 1.52, 20.27], [2.79, 1.61, 21.05], [2.79, 4.83, 21.92], [3.66, 3.18, 23.38], [0.99, 1.56, 23.39], [3.72, 0.05, 23.38], [0.0, 3.21, 24.31], [2.79, 1.6, 24.55], [-0.89, 1.56, 26.67], [1.89, 3.25, 26.67], [-0.96, 4.81, 26.67], [2.79, 4.82, 24.98], [0.93, 4.82, 38.09], [2.79, 1.6, 35.66], [0.93, 4.82, 33.05], [2.8, 1.59, 30.38], [0.93, 4.81, 27.82], [0.93, 1.6, 38.09], [-0.0, 3.21, 35.66], [0.93, 1.6, 33.05], [0.01, 3.19, 30.38], [0.95, 1.6, 27.81], [3.72, 3.21, 38.09], [2.79, 4.82, 35.66], [3.72, 3.21, 33.05], [-2.77, 4.8, 30.37], [-1.84, 3.19, 27.81]], "relaxed_positions_A": [[2.79, 4.83, 6.71], [3.81, 2.98, 7.44], [1.09, 1.81, 7.44], [3.47, 0.04, 7.44], [0.0, 3.22, 8.53], [2.79, 1.61, 8.7], [-1.0, 1.85, 9.81], [1.69, 3.04, 9.81], [-0.68, 4.78, 9.81], [2.79, 4.83, 10.83], [0.0, 3.22, 11.7], [0.97, 1.36, 12.69], [3.92, 0.16, 12.69], [3.48, 3.31, 12.69], [2.79, 1.61, 13.7], [0.0, 0.0, 14.05], [1.82, 0.25, 15.06], [4.45, 1.45, 15.06], [2.1, 3.13, 15.06], [0.0, 3.22, 16.05], [2.79, 1.61, 16.91], [0.97, 4.58, 17.9], [-1.66, 3.38, 17.9], [0.69, 1.7, 17.9], [0.0, 0.0, 18.91], [0.0, 3.22, 19.26], [1.82, 3.47, 20.27], [-1.13, 4.67, 20.27], [-0.69, 1.52, 20.27], [2.79, 1.61, 21.12], [2.79, 4.82, 21.97], [3.66, 3.17, 23.41], [1.0, 1.56, 23.42], [3.72, 0.06, 23.42], [0.0, 3.21, 24.34], [2.8, 1.6, 24.58], [-0.89, 1.56, 26.6], [1.88, 3.25, 26.6], [-0.97, 4.81, 26.6], [2.8, 4.82, 25.01], [0.94, 4.81, 38.04], [2.8, 1.6, 35.6], [0.94, 4.82, 33.0], [2.8, 1.59, 30.38], [0.93, 4.81, 27.84], [0.94, 1.59, 38.04], [0.01, 3.21, 35.6], [0.94, 1.6, 33.0], [0.01, 3.2, 30.38], [0.94, 1.61, 27.84], [3.72, 3.2, 38.04], [2.8, 4.82, 35.6], [3.73, 3.21, 33.0], [-2.78, 4.81, 30.37], [-1.84, 3.2, 27.84]], "largest_force_eV_per_A": 0.023}, "notes_on_the_results": {"warnings": ["The Fermi level has reached r²SCAN's own conduction band, whose carriers hold it back, so the barriers are less sure. The edges are read just behind the relaxed atoms.", "A negative barrier's size isn't reliable, since the edges were corrected after the charge had settled, and the k-mesh misses the band's extremum. It means that there is little or no barrier, and that the other is about the gap.", "The joined cell has rearranged, moving an atom of Na in NaBiO₃ by 1.5 Å, and another search could end elsewhere.", "The crystals have begun to react or mix, and the values include that. These atoms have lost at least half of their shortest bonds to their own crystal, and are bonded to the other: 1 Bi of NaBiO₃ (from O to Zr) and 3 O of NaBiO₃ (from Bi to Zr)."]}, "run_times": ["structure search with the learned potential PET-MAD and D3 (55 atoms): 96 s on 16 vCPUs (Intel Xeon).", "r²SCAN+rVV10 potentials and edges of a bulk crystal in our DFT code (10 atoms): 9 s on 16 vCPUs (AMD EPYC).", "HSE06 band edges of a bulk crystal in our DFT code (10 atoms): 9 s on 16 vCPUs (AMD EPYC).", "r²SCAN+rVV10 relaxation of a slab in our DFT code, 3 runs (15 to 55 atoms): 31 to 70 s each on 16 vCPUs (AMD EPYC).", "r²SCAN+rVV10 single point of a slab in our DFT code, 3 runs (15 to 55 atoms): 24 to 171 s each on 16 vCPUs (AMD EPYC)."]}